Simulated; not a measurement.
{"material": "R-3 BiI₃(01-12) on P2₁/m Bi₂In₄S₉(100)", "family": "junctions of semiconductors and insulators", "design": {"substrate": "Bi2In4S9", "film": "BiI3", "fit": 1}, "method": "One abrupt interface between two stoichiometric slabs in vacuum, at 0 K, with the film strained to the substrate. Indices are on the axes of each space group's standard setting. Each crystal was relaxed beforehand in r²SCAN+rVV10 in VASP. The learned potential PET-MAD ranked its faces and endings, and with D3 chose the arrangement, and but for magnetic metals and some other magnets set the film's thinning and inner displacements and each slab's far face, which DFT holds as they are. r²SCAN+rVV10 in our DFT code (PAW, 480 eV, dipole correction) relaxed up to 6 Å on each side of the interface, and the same atoms of each slab alone, for up to three pairs of endings. The values are those of the pair with the highest work of separation less the cost of its two cuts, which is the potential's less what the bare slabs gain in DFT. Band edges are those of the unstrained bulk crystals in HSE06, plus any spin–orbit shift, lined up by the atoms' potentials in each slab's middle, and followed to the interface along any field there. The spin–orbit shifts of Bi₂In₄S₉ and BiI₃ are HSE06's own, on that build. They're how far the whole zone's edges move, against the mean potential, when the coupling is turned on.", "check_against_measurements": {"summary": "The valence offsets were compared with published measurements on 103 pairs, whatever face was measured, and the conduction offsets on 40, many of them derived from measured gaps. They were 0.91 and 0.93 eV off (root mean square). Half of the valence offsets were within 0.38 eV, but 19 missed by over 1 eV, and the worst by 3.9 eV. Sorted afterwards, those with a face that is said to be made neutral by a partly filled plane, or with a warning of a field, did no better than predicting no change, and those with a gap of over 6 eV were about 1.2 eV off. The work and the dipole are unchecked. About a fifth of the library was added after this comparison: most of its magnets, ordered alloys and semimetals, every crystal of over 24 atoms, and those with Pr, Nd or a noble gas.", "properties": {"valence offset": {"bar": "missed, with a mean error in a change of 0.92 eV, against a bar of 0.35 and 1.76 for predicting no change", "least_change_taken_as_resolved": "0.95 eV"}, "conduction offset": {"bar": "missed, with a mean error in a change of 0.70 eV, against a bar of 0.35 and 1.42 for predicting no change", "least_change_taken_as_resolved": "0.95 eV"}}}, "known_limit": "Our DFT code often warns that a k-mesh, which is shifted off Γ, lacks the crystal's symmetry. For 107 bulk crystals with that warning, the HSE06 gaps were within 0.1 eV of VASP's. Its effect on the slabs is untested.", "warnings": ["Only those faces of Bi₂In₄S₉ that have small cells were tried, so it may have one of lower energy.", "Nothing tests how far the two crystals would react in time, or whether this interface could be grown. Other faces, endings or oxygen contents can give very different values."], "caution": "Some of these results are doubtful; see the notes after them.", "substrate": {"formula": "Bi2In4S9", "space_group": "P2_1/m", "lattice_lengths_A": [11.127, 3.925, 16.244], "face": "(100)", "cells_in_the_ending": 1, "outer_planes_before_relaxing": "S₂, In₂ at 1.4 Å, S at 2.4 Å, S at 2.9 Å (the cut goes through a plane of S₃, and leaves it partly filled, with S₂)", "on_the_relaxed_bare_face": "each element's outermost atom lies at a depth of 0.0 Å for S, 0.9 Å for In and 5.3 Å for Bi", "hse06_gap_eV": 2.17, "r2scan_rvv10_gap_without_spin_orbit_coupling_eV": 2.06, "spin_orbit_coupling_included": true, "bare_ionisation_energy_eV": 7.45, "bare_electron_affinity_eV": 5.27}, "film": {"formula": "BiI3", "space_group": "R-3", "lattice_lengths_A": [7.559, 7.559, 20.903], "face": "(01-12)", "cells_in_the_ending": 1, "outer_planes_before_relaxing": "I₂, Bi at 0.9 Å, I₂ at 1.9 Å, Bi at 2.8 Å", "on_the_relaxed_bare_face": "each element's outermost atom lies at a depth of 0.0 Å for I and 1.1 Å for Bi", "note": "The lattice lengths are the unstrained crystal's, and the bare levels the strained film's.", "hse06_gap_eV": 1.8, "r2scan_rvv10_gap_without_spin_orbit_coupling_eV": 2.73, "spin_orbit_coupling_included": true, "bare_ionisation_energy_eV": 6.61, "bare_electron_affinity_eV": 4.82}, "fit": "2 cells of BiI₃(01-12) on 2 of Bi₂In₄S₉(100), with [2-1-10] along [010], in 127.5 Å² and 184 atoms; the film is strained by +3.9% and −1.2% in the plane and −0.5% along its normal", "values": {"valence_offset_eV": 0.63, "conduction_offset_eV": 0.26, "work_of_separation_J_per_m2": 0.15, "shortest_distance_across_A": 2.91, "interface_dipole_eV": -0.2, "alignment": "staggered (type II), with the lower conduction edge in Bi₂In₄S₉ and the higher valence edge in BiI₃"}, "standard_errors": {"work_of_separation_J_per_m2": 0.01, "valence_offset_eV": 0.15, "conduction_offset_eV": 0.15, "interface_dipole_eV": 0.28, "shortest_distance_across_A": 0.05}, "definitions": {"valence_offset_eV": "The film's valence edge less the substrate's.", "conduction_offset_eV": "The film's conduction edge less the substrate's.", "work_of_separation_J_per_m2": "The energy to part the interface into two relaxed slabs, with the film still strained.", "shortest_distance_across_A": "The shortest distance between an atom of the substrate and one of the film.", "interface_dipole_eV": "How far joining raises the film's levels against the substrate's, from where a common vacuum level puts them.", "standard_errors": "Rough allowances for tied endings, a field in a slab, charge in r²SCAN's bands or a semimetal's gap on the k-mesh. They aren't statistical, and leave out the method's own error."}, "search": ["the learned potential PET-MAD, with D3's dispersion, relaxed 32 placings of 2 pairs of endings, and has a work of separation of 0.14 J/m² for this one", "Bi₂In₄S₉ ends, before relaxing and in one cell of its face, in S₂, In₂ at 1.4 Å, S at 2.4 Å, S at 2.9 Å (the cut goes through a plane of S₃, and leaves it partly filled, with S₂)", "BiI₃ ends, before relaxing and in one cell of its face, in I₂, Bi at 0.9 Å, I₂ at 1.9 Å, Bi at 2.8 Å"], "other_endings": ["in the same DFT with BiI₃ ending in I, I at 1.9 Å, Bi at 2.8 Å (the cut goes through a plane of I₂, and leaves it partly filled, with I), which ranks 0.03 J/m² behind: valence offset +0.94 eV, conduction offset +0.56 eV, dipole +0.36 eV and work of separation 0.16 J/m², with a bare ionisation energy of 6.87 eV for BiI₃ and Bi–S nearest across (its joined cell's furthest atom, of I, moved 2.57 Å; less sure, for a rearranged joined cell)", "another pair of endings ties with the first, in this ranking or in the potential's alone, so its values could have come first"], "bonding": "shortest distance across 2.91 Å (I–In, the film's atom first); contacts within 1.17 times their covalent radii and 0.7 Å of both atoms' shortest: I–In 0.8 per nm² at 2.91 Å", "structure": {"cell_A": [[7.85, 0.0, 0.0], [0.0, 16.244, 0.0], [0.0, 0.0, 60.48]], "symbols": "S S In In S S S In S In Bi Bi S S S S S S Bi Bi In S In S S S S S In In In In S S S S S In S In Bi Bi S S S S S S Bi Bi In S In S S S In In S S S S In In S S S In S In Bi Bi S S S S S S Bi Bi In S In S S S S S In In In In S S S S S In S In Bi Bi S S S S S S Bi Bi In S In S S S In In S S I I Bi I I Bi I I I I Bi I I Bi I I I I Bi I I Bi I I I I Bi I I Bi I I I I Bi I I Bi I I I I Bi I I Bi I I I I Bi I I Bi I I I I Bi I I Bi I I", "substrate_atoms": 120, "positions_from_the_learned_potential_A": [[0.95, 9.26, 7.19], [2.93, 5.55, 6.85], [0.97, 4.95, 8.26], [2.91, 7.96, 7.83], [0.97, 2.6, 8.97], [0.97, 6.98, 9.7], [2.94, 15.95, 10.58], [2.93, 2.28, 10.6], [2.95, 4.43, 11.94], [0.99, 6.02, 12.02], [0.98, 10.2, 12.13], [0.98, 15.54, 12.39], [2.95, 7.96, 12.52], [2.94, 11.99, 12.47], [0.98, 1.85, 12.6], [2.94, 16.07, 14.57], [0.98, 5.82, 14.65], [0.98, 9.95, 14.7], [2.94, 2.41, 14.75], [2.94, 7.59, 15.09], [2.94, 11.81, 15.14], [0.98, 13.41, 15.25], [0.98, 15.57, 16.54], [0.98, 1.92, 16.56], [2.94, 11.23, 17.66], [0.98, 7.91, 17.71], [2.94, 4.73, 17.74], [2.94, 15.4, 18.18], [0.98, 3.85, 18.97], [0.98, 10.1, 19.05], [2.94, 6.98, 19.21], [2.94, 13.23, 19.29], [0.98, 1.67, 20.09], [0.98, 12.35, 20.52], [2.94, 9.16, 20.55], [0.98, 5.84, 20.6], [2.94, 15.15, 21.7], [2.94, 1.51, 21.73], [2.94, 3.66, 23.01], [0.98, 5.27, 23.12], [0.98, 9.49, 23.17], [0.98, 14.67, 23.51], [2.94, 7.13, 23.56], [2.94, 11.26, 23.62], [0.98, 1.01, 23.69], [2.93, 15.25, 25.66], [0.98, 5.09, 25.8], [0.99, 9.11, 25.75], [2.93, 1.58, 25.86], [2.93, 6.89, 26.13], [2.98, 10.97, 26.26], [1.03, 12.58, 26.48], [0.97, 14.85, 27.64], [0.98, 1.18, 27.68], [2.92, 9.95, 28.62], [2.92, 14.5, 29.28], [0.72, 9.18, 31.32], [2.89, 12.11, 29.85], [0.92, 11.71, 31.27], [2.84, 7.9, 31.43], [4.88, 9.26, 7.19], [6.85, 5.55, 6.85], [4.89, 4.95, 8.26], [6.84, 7.96, 7.83], [4.9, 2.6, 8.97], [4.9, 6.98, 9.7], [6.87, 15.95, 10.58], [6.86, 2.28, 10.6], [6.87, 4.43, 11.94], [4.91, 6.02, 12.02], [4.91, 10.2, 12.13], [4.91, 15.54, 12.39], [6.87, 7.96, 12.52], [6.87, 11.99, 12.47], [4.91, 1.85, 12.6], [6.87, 16.07, 14.57], [4.91, 5.82, 14.65], [4.91, 9.95, 14.7], [6.87, 2.41, 14.75], [6.87, 7.59, 15.09], [6.87, 11.81, 15.14], [4.91, 13.41, 15.25], [4.91, 15.57, 16.54], [4.91, 1.92, 16.56], [6.87, 11.23, 17.66], [4.91, 7.91, 17.71], [6.87, 4.73, 17.74], [6.87, 15.4, 18.18], [4.91, 3.85, 18.97], [4.91, 10.1, 19.05], [6.87, 6.98, 19.21], [6.87, 13.23, 19.29], [4.91, 1.67, 20.09], [4.91, 12.35, 20.52], [6.87, 9.16, 20.55], [4.91, 5.84, 20.6], [6.87, 15.15, 21.7], [6.87, 1.51, 21.73], [6.87, 3.66, 23.01], [4.91, 5.27, 23.12], [4.91, 9.49, 23.17], [4.91, 14.67, 23.51], [6.87, 7.13, 23.56], [6.87, 11.26, 23.62], [4.91, 1.01, 23.69], [6.87, 15.22, 25.66], [4.91, 5.09, 25.8], [4.9, 9.1, 25.74], [6.86, 1.55, 25.86], [6.87, 6.88, 26.13], [6.85, 11.1, 26.24], [4.87, 12.65, 26.33], [4.88, 14.85, 27.64], [4.9, 1.17, 27.67], [6.81, 10.12, 28.52], [6.84, 14.56, 29.26], [4.79, 9.3, 30.31], [6.8, 12.18, 29.83], [4.85, 11.64, 31.34], [6.58, 7.81, 31.03], [4.7, 13.5, 53.63], [3.32, 1.17, 53.53], [2.32, 3.64, 52.54], [0.71, 14.67, 51.91], [7.44, 2.38, 51.76], [6.2, 13.22, 50.94], [4.85, 15.83, 49.99], [3.46, 3.53, 49.88], [0.83, 0.74, 48.14], [7.35, 12.81, 48.09], [6.1, 15.48, 47.19], [4.72, 1.87, 46.31], [3.56, 13.97, 46.26], [2.17, 0.36, 45.39], [0.92, 3.03, 44.49], [7.44, 15.1, 44.45], [4.76, 4.17, 42.62], [3.42, 16.24, 42.57], [2.17, 2.67, 41.68], [0.79, 13.43, 40.79], [7.48, 1.16, 40.74], [6.09, 3.79, 39.87], [4.84, 14.58, 38.98], [3.52, 2.29, 38.93], [0.84, 15.73, 37.12], [7.34, 3.36, 37.09], [5.88, 14.22, 36.1], [4.63, 0.67, 35.31], [3.55, 12.71, 35.14], [1.94, 15.64, 34.44], [1.0, 1.91, 33.52], [7.26, 14.11, 33.39], [4.7, 5.38, 53.63], [3.32, 9.29, 53.53], [2.32, 11.76, 52.54], [0.71, 6.55, 51.91], [7.44, 10.51, 51.76], [6.2, 5.1, 50.94], [4.85, 7.71, 49.99], [3.46, 11.65, 49.88], [0.83, 8.86, 48.14], [7.35, 4.69, 48.09], [6.1, 7.36, 47.19], [4.72, 9.99, 46.31], [3.56, 5.84, 46.26], [2.17, 8.48, 45.39], [0.92, 11.15, 44.49], [7.44, 6.98, 44.45], [4.76, 12.29, 42.62], [3.42, 8.12, 42.57], [2.17, 10.79, 41.68], [0.79, 5.3, 40.79], [7.48, 9.28, 40.74], [6.09, 11.91, 39.87], [4.84, 6.46, 38.98], [3.52, 10.41, 38.93], [1.23, 7.27, 37.16], [7.32, 11.63, 37.09], [6.39, 6.14, 36.18], [5.0, 8.8, 35.2], [4.0, 4.66, 34.82], [2.53, 7.32, 34.2], [0.82, 9.81, 34.2], [0.0, 5.6, 33.55]], "relaxed_positions_A": [[0.95, 9.26, 7.19], [2.93, 5.55, 6.85], [0.97, 4.95, 8.26], [2.91, 7.96, 7.83], [0.97, 2.6, 8.97], [0.97, 6.98, 9.7], [2.94, 15.95, 10.58], [2.93, 2.28, 10.6], [2.95, 4.43, 11.94], [0.99, 6.02, 12.02], [0.98, 10.2, 12.13], [0.98, 15.54, 12.39], [2.95, 7.96, 12.52], [2.94, 11.99, 12.47], [0.98, 1.85, 12.6], [2.94, 16.07, 14.57], [0.98, 5.82, 14.65], [0.98, 9.95, 14.7], [2.94, 2.41, 14.75], [2.94, 7.59, 15.09], [2.94, 11.81, 15.14], [0.98, 13.41, 15.25], [0.98, 15.57, 16.54], [0.98, 1.92, 16.56], [2.94, 11.23, 17.66], [0.98, 7.91, 17.71], [2.94, 4.73, 17.74], [2.94, 15.4, 18.18], [0.98, 3.85, 18.97], [0.98, 10.1, 19.05], [2.94, 6.98, 19.21], [2.94, 13.23, 19.29], [0.98, 1.67, 20.09], [0.98, 12.35, 20.52], [2.94, 9.16, 20.55], [0.98, 5.84, 20.6], [2.94, 15.15, 21.7], [2.94, 1.51, 21.73], [2.94, 3.66, 23.01], [0.98, 5.27, 23.12], [0.98, 9.49, 23.17], [0.98, 14.67, 23.51], [2.94, 7.13, 23.56], [2.94, 11.26, 23.62], [0.98, 1.01, 23.69], [2.94, 15.26, 25.67], [0.98, 5.07, 25.79], [1.0, 9.1, 25.75], [2.94, 1.57, 25.89], [2.94, 6.89, 26.12], [2.99, 10.96, 26.28], [1.05, 12.6, 26.42], [0.96, 14.82, 27.66], [0.98, 1.16, 27.7], [2.93, 9.96, 28.62], [2.92, 14.49, 29.28], [0.72, 9.19, 31.39], [2.88, 12.1, 29.87], [0.91, 11.72, 31.29], [2.82, 7.89, 31.47], [4.88, 9.26, 7.19], [6.85, 5.55, 6.85], [4.89, 4.95, 8.26], [6.84, 7.96, 7.83], [4.9, 2.6, 8.97], [4.9, 6.98, 9.7], [6.87, 15.95, 10.58], [6.86, 2.28, 10.6], [6.87, 4.43, 11.94], [4.91, 6.02, 12.02], [4.91, 10.2, 12.13], [4.91, 15.54, 12.39], [6.87, 7.96, 12.52], [6.87, 11.99, 12.47], [4.91, 1.85, 12.6], [6.87, 16.07, 14.57], [4.91, 5.82, 14.65], [4.91, 9.95, 14.7], [6.87, 2.41, 14.75], [6.87, 7.59, 15.09], [6.87, 11.81, 15.14], [4.91, 13.41, 15.25], [4.91, 15.57, 16.54], [4.91, 1.92, 16.56], [6.87, 11.23, 17.66], [4.91, 7.91, 17.71], [6.87, 4.73, 17.74], [6.87, 15.4, 18.18], [4.91, 3.85, 18.97], [4.91, 10.1, 19.05], [6.87, 6.98, 19.21], [6.87, 13.23, 19.29], [4.91, 1.67, 20.09], [4.91, 12.35, 20.52], [6.87, 9.16, 20.55], [4.91, 5.84, 20.6], [6.87, 15.15, 21.7], [6.87, 1.51, 21.73], [6.87, 3.66, 23.01], [4.91, 5.27, 23.12], [4.91, 9.49, 23.17], [4.91, 14.67, 23.51], [6.87, 7.13, 23.56], [6.87, 11.26, 23.62], [4.91, 1.01, 23.69], [6.87, 15.23, 25.66], [4.91, 5.08, 25.79], [4.89, 9.08, 25.74], [6.87, 1.55, 25.88], [6.88, 6.87, 26.13], [6.87, 11.11, 26.25], [4.87, 12.65, 26.32], [4.87, 14.83, 27.65], [4.9, 1.17, 27.69], [6.79, 10.1, 28.49], [6.83, 14.52, 29.26], [4.73, 9.27, 30.45], [6.78, 12.13, 29.84], [4.84, 11.65, 31.37], [6.59, 7.83, 31.03], [4.75, 13.56, 53.69], [3.37, 1.23, 53.6], [2.36, 3.7, 52.61], [0.76, 14.73, 51.97], [7.49, 2.44, 51.83], [6.25, 13.28, 51.0], [4.9, 15.89, 50.06], [3.51, 3.59, 49.94], [0.88, 0.8, 48.2], [7.39, 12.87, 48.15], [6.15, 15.54, 47.26], [4.77, 1.93, 46.37], [3.61, 14.03, 46.33], [2.22, 0.42, 45.45], [0.97, 3.09, 44.56], [7.49, 15.16, 44.51], [4.81, 4.23, 42.68], [3.47, 16.3, 42.63], [2.22, 2.73, 41.74], [0.84, 13.49, 40.85], [7.53, 1.22, 40.81], [6.14, 3.85, 39.93], [4.89, 14.64, 39.04], [3.57, 2.35, 38.99], [0.83, 15.79, 37.15], [7.36, 3.4, 37.12], [5.89, 14.23, 36.17], [4.62, 0.67, 35.35], [3.55, 12.71, 35.21], [1.96, 15.61, 34.49], [1.05, 1.84, 33.43], [7.26, 14.12, 33.44], [4.75, 5.44, 53.69], [3.37, 9.35, 53.6], [2.36, 11.82, 52.61], [0.76, 6.61, 51.97], [7.49, 10.57, 51.83], [6.25, 5.16, 51.0], [4.9, 7.77, 50.06], [3.51, 11.71, 49.94], [0.88, 8.92, 48.2], [7.39, 4.75, 48.15], [6.15, 7.42, 47.26], [4.77, 10.05, 46.37], [3.61, 5.91, 46.33], [2.22, 8.54, 45.45], [0.97, 11.21, 44.56], [7.49, 7.04, 44.51], [4.81, 12.35, 42.68], [3.47, 8.18, 42.63], [2.22, 10.85, 41.74], [0.84, 5.36, 40.85], [7.53, 9.34, 40.81], [6.14, 11.97, 39.93], [4.89, 6.52, 39.04], [3.57, 10.47, 38.99], [1.25, 7.3, 37.22], [7.35, 11.66, 37.15], [6.36, 6.14, 36.23], [4.96, 8.81, 35.26], [3.98, 4.65, 34.94], [2.48, 7.31, 34.35], [0.79, 9.82, 34.22], [-0.02, 5.6, 33.6]], "largest_force_eV_per_A": 0.06}, "notes_on_the_results": {"warnings": ["Bi₂In₄S₉'s bare levels, and so the dipole, are those of its partly filled plane, and may be far from a real surface's. So may the line-up, where the crystals hardly bond.", "The joined cell has rearranged, moving an atom of In in Bi₂In₄S₉ by 1.3 Å, and another search could end elsewhere.", "The comparison with measurements had no search of the whole zone, and took every spin–orbit shift from r²SCAN, so it doesn't test how the edges of Bi₂In₄S₉ and BiI₃ are found here."]}, "run_times": ["structure search with the learned potential PET-MAD and D3 (184 atoms): 404 s on 16 vCPUs (AMD EPYC).", "r²SCAN+rVV10 potentials and edges of a bulk crystal in our DFT code, 2 runs (8 to 30 atoms): 7 to 28 s each on 16 vCPUs (AMD EPYC).", "HSE06 band edges of a bulk crystal in our DFT code (30 atoms): 12 s on 60 vCPUs (AMD EPYC).", "HSE06 band edges of a bulk crystal in our DFT code (8 atoms): 22 s on 16 vCPUs (AMD EPYC).", "r²SCAN+rVV10 relaxation of a slab in our DFT code, 5 runs (64 to 184 atoms): 99 to 1,958 s each on 16 vCPUs (AMD EPYC, Intel Xeon).", "r²SCAN+rVV10 single point of a slab in our DFT code, 2 runs (184 atoms): 346 to 424 s each on 60 vCPUs (Intel Xeon).", "r²SCAN+rVV10 single point of a slab in our DFT code, 3 runs (64 to 120 atoms): 167 to 208 s each on 16 vCPUs (Intel Xeon).", "HSE06 band edges of Bi₂In₄S₉, at listed points and over the zone, in our DFT code (30 atoms): 33 s on 16 vCPUs (AMD EPYC).", "HSE06 band edges of Bi₂In₄S₉ over the zone, without and with spin–orbit coupling, each started from r²SCAN, in our DFT code (30 atoms): 1,197 s on 16 vCPUs (Intel Xeon).", "HSE06 band edges of BiI₃, at listed points and over the zone, in our DFT code (8 atoms): 42 s on 16 vCPUs (AMD EPYC).", "HSE06 band edges of BiI₃ over the zone, without and with spin–orbit coupling, each started from r²SCAN, in our DFT code (8 atoms): 558 s on 16 vCPUs (Intel Xeon)."]}